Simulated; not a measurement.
{"title": "Electromigration barriers: the Si vacancy in Pt2Si", "crystal": {"formula": "Pt2Si", "structure": "space group I4/mmm", "space group": "I4/mmm (139)", "r²SCAN conventional cell's edges in Å, and its angles": [3.944, 3.944, 5.959, 90.0, 90.0, 90.0]}, "method": "Plane-wave PAW DFT in our DFT code, in a periodic cell of 96 sites, at the perfect crystal's lattice at 0 K, with no spin–orbit coupling or zero-point energy. The learned potential PET-MAD proposed the starting structures, and gives none of the values. Structures and vibrations are r²SCAN's, without spin, with 0.25 eV of Gaussian smearing and k-points about 0.20 Å⁻¹ apart. Energies are single points on an interpolated mesh that is three times as fine, extrapolated from 0.15 eV of smearing to none, each with a search for lower electronic and magnetic states at 0.40 Å⁻¹. PBEsol and RPBE take those structures, scaled to their own volumes of the crystal. The smooth cutoff's middle is 570 eV in r²SCAN and 360 eV in the others. Each energy is corrected to zero pressure, by r²SCAN's stress and bulk modulus. The vibrations of the saddle of hop 4 were run separately, in 36 minutes on an H100, and aren't among its listed runs.", "lab_check": "This method missed its lab check. The main method differed from the measured values of 12 energies of vacancies' formation and migration by 12% on average; 5 elements' activation energies of self-diffusion by 3% on average; 5 elements' diffusion coefficients at high temperatures by a factor of 6.9 on average (all too low); 7 tracers' activation energies in compounds by 27% on average (5 too high); and 4 tracers' diffusion coefficients in compounds by a factor of 110 on average (all too low). Those are in Al, Co, Cu, Mo, MoSi2, Ni2Si, Ni3Al, NiAl, TiAl and W, and we found no firm value for Ru, Rh or Ir. Only the compounds' tracers were outside our limits. Compounds were taken as exactly stoichiometric, though a slight excess of one element can move their energies by more than these misses.", "our_tests": "In r²SCAN, in five or six crystals of high symmetry, cells of over twice the size moved 24 single defects' formation energies by 2% on average (0.13 eV at most), and 10 vacancies' barriers by 2% (0.08 eV). One of those cells' 9 searches for an interstitial missed its lowest form, by 0.2 eV. Denser k-points moved such energies by under 1% on average, and prefactors by up to threefold. A second search, on another potential, repeated 20 of 20 defects' barriers, and VASP's single points differed on 13 by under 1% on average (0.04 eV at most). A search can still miss a lower form or route. ", "about": "As this defect travels it carries 1 Si atom the other way. A migration barrier is the highest saddle of the lowest route found on which the defect advances without end, over the lowest form that has the same atoms, which needn't lie on that route. How much it carries depends on its number too, so the activation energy adds its formation energy, with atoms taken from or given to the bulk. That is an effective energy at 300 °C, with the chemical potentials that the bulk's single defects set at the exact composition. Rates are from classical harmonic transition-state theory, with the forms in equilibrium with each other, and are poor for barriers under about 0.15 eV. All methods use r²SCAN's vibrations of all the free atoms, in which any mode under 1.0 THz counts as that, but for a saddle's unstable one. Diffusion is that of a walk on the listed hops. A hop with no prefactor of its own takes that of r²SCAN's limiting one, and a form with no vibrations of its own takes the entropy of r²SCAN's lowest. The walk's count of parallel paths can be threefold off. The temperatures stand for a working chip, an accelerated test and the hottest step in making its wiring, at zero pressure. The current's force isn't calculated here. Lengths are in Å, volumes in Å³, charges in e and moments in μB. Bader charges are rough, and are left out where the program found their basins unstable.", "search": {"about": "The potential tried hops of near atoms of either element into an empty site, and of two in a chain where one alone fell back. The defect had to stay within about 5 Å across, with at most three further misplaced atoms or empty sites. It sought no saddle over 7 eV. r²SCAN screened the likely hops by single points, and refined the lowest routes by climbing-image elastic bands.", "on the potential": {"forms": 127, "elastic bands": 555}, "in r²SCAN": {"single points": 26, "relaxations": 5, "elastic bands": 6}}, "effective formation energy of its lowest form, eV": {"r²SCAN": 1.16, "PBEsol": 1.29, "RPBE": 1.05, "spread": "0.25 eV, or 21% of their mean size"}, "supercell": [[0.0, 0.0, -11.9184], [-7.8876, 7.8876, 5.9592], [7.8876, 7.8876, -5.9592]], "perfect crystal, in r²SCAN": {"Si": {"mean Bader charge": 1.6, "mean Bader volume": 7.7}, "Pt": {"mean Bader charge": -0.8, "mean Bader volume": 19.3}}, "forms, with energies over each method's lowest": [{"form": 1, "energy, eV": {"r²SCAN": 0.0, "PBEsol": 0.0, "RPBE": 0.0}, "in r²SCAN": {"parts": [{"part": "Si vacancy", "neighbours": {"Pt": "8 at 2.41"}, "neighbours in the perfect cell": {"Pt": "8 at 2.47"}, "neighbours' mean Bader charges": {"Pt": -0.7}}], "structure": {"elements, in order": "Si31Pt64", "positions": [[-0.0257, 0.0255, -6.0175], [1.9313, 1.9719, -8.9389], [3.9427, 3.945, -11.9185], [5.9157, 5.9566, -14.8982], [-3.9185, 3.9184, -6.0173], [-1.9719, 5.8747, -8.9387], [-1.9719, 1.972, -2.9795], [-0.0254, 3.9183, -6.0174], [1.9951, 5.9387, -8.9387], [3.9694, 7.913, -11.9766], [-0.0253, 0.0255, 0.058], [1.9556, 1.9719, -2.9797], [3.9427, 3.9451, -5.9592], [5.9157, 5.9322, -8.9388], [-5.8925, 5.8928, -2.9797], [-3.9449, 7.8864, -5.9592], [-1.9719, 9.8595, -8.9388], [-3.9183, 3.9183, 0.0582], [-1.9718, 5.8993, -2.9795], [0.0011, 7.8864, -5.9592], [1.9881, 9.8595, -8.9388], [-0.0254, 3.9184, 0.0582], [1.9488, 5.8927, -2.9796], [3.969, 7.9133, -5.9012], [-5.9389, 5.9388, 2.9797], [-3.9449, 7.8864, 0.0], [-1.9719, 9.8595, -2.9796], [0.0011, 11.8326, -5.9592], [0.0011, 7.8864, 0.0], [2.0125, 9.8596, -2.9796], [0.0011, 11.8327, 0.0], [-1.9719, 3.9094, -7.498], [-0.0339, 1.9719, -7.498], [-0.0094, 1.9718, -4.4891], [-5.9324, 7.8975, 1.4699], [1.979, 3.9535, -7.4624], [-3.9483, 9.8595, -1.4972], [3.9538, 5.9324, -10.4485], [-1.9719, 11.8365, -4.4704], [5.9156, 7.9224, -13.4579], [0.0095, 13.7966, -7.4626], [-3.9337, 5.899, -4.4891], [-1.9719, 3.9343, -4.4891], [-1.9719, 7.883, -7.4565], [0.0097, 5.9225, -7.4625], [-1.9719, 3.9345, -1.47], [-0.0093, 1.972, -1.4702], [-0.01, 5.899, -4.4892], [1.9552, 3.9338, -4.4892], [1.9885, 7.8976, -7.4293], [3.9538, 5.9326, -7.4291], [3.9532, 9.8594, -10.4482], [5.9157, 7.897, -10.4484], [-0.0341, 1.9718, -10.3797], [-5.9086, 7.878, -4.456], [1.9554, 3.934, -1.47], [-3.9488, 9.8595, -7.4481], [3.9341, 5.9089, -4.456], [-1.9719, 11.836, 1.4973], [5.9157, 7.8972, -7.4294], [-0.0101, 13.8202, -1.4701], [-5.9087, 7.878, -1.5032], [-3.9338, 5.899, -1.47], [-3.9483, 9.8595, -4.462], [-1.9719, 7.8825, -4.4704], [-1.9719, 11.836, -7.4565], [0.005, 9.8595, -7.448], [-3.9534, 5.9226, 1.5034], [-1.9719, 3.9093, 1.539], [-1.9719, 7.8825, -1.4887], [-0.0099, 5.899, -1.4699], [0.0044, 9.8596, -4.462], [1.9648, 7.878, -4.4559], [1.9885, 11.8217, -7.4292], [3.9531, 9.8597, -7.4294], [0.0097, 5.9226, -10.4151], [1.9789, 3.9534, -10.4152], [1.9648, 7.878, -1.5032], [3.9343, 5.909, -13.4218], [3.978, 9.8595, -4.4203], [5.9157, 7.9219, -4.4207], [-5.9323, 7.8976, 4.4891], [-3.9535, 5.9226, -7.4624], [-3.9488, 9.8596, 1.4888], [-1.9719, 7.883, 1.4974], [-1.9719, 11.8365, -1.4888], [0.0045, 9.8595, -1.4971], [-0.0099, 13.82, -4.4893], [1.9649, 11.8411, -4.4559], [0.005, 9.8595, -10.4296], [1.9885, 7.8975, -10.4484], [1.9647, 11.8412, -1.5032], [3.9775, 9.8596, -13.4569], [0.0097, 13.7965, -10.4152], [1.9886, 11.8214, -10.4483]]}}}, {"form": 2, "energy, eV": {"r²SCAN": 2.56, "PBEsol": 2.44, "RPBE": 2.27}, "in r²SCAN": {"parts": ["Si vacancy", "Si vacancy", {"part": "Si interstitial", "neighbours": {"Pt": "2 at 2.36, 4 at 2.47, 2 at 2.62", "Si": "2 at 2.99"}}], "the parts' distances from each other": [3.94, 2.66, 2.66]}}, {"form": 3, "energy, eV": {"r²SCAN": 2.76, "PBEsol": 2.7, "RPBE": 2.39}, "in r²SCAN": {"parts": ["Si vacancy"], "other atoms far off any site, with that distance": [["Pt", 1.63]]}}, {"form": 4, "energy, eV": {"r²SCAN": 3.26, "PBEsol": 3.01, "RPBE": 2.87}, "in r²SCAN": {"parts": ["Si vacancy"], "other atoms far off any site, with that distance": [["Pt", 1.96], ["Pt", 1.89]]}}, {"form": 5, "energy, eV": {"r²SCAN": 3.48, "PBEsol": 3.46, "RPBE": 3.1}, "in r²SCAN": {"parts": ["Si vacancy", "Si vacancy", "Si on Pt's site", {"part": "Pt interstitial", "neighbours": {"Si": "1 at 2.27, 1 at 2.38", "Pt": "1 at 2.58, 1 at 2.60, 1 at 2.63, 1 at 2.78, 1 at 2.84, 1 at 2.86"}}], "dumbbell": "Pt and Si share Pt's site, 2.27 Å apart.", "the parts' distances from each other, from an antisite's lattice site": [4.08, 2.47, 2.7, 2.47, 2.36, 1.73], "other atoms far off any site, with that distance": [["Si", 1.13]]}}], "hops, with energies likewise": [{"hop": 1, "from form": 1, "to form": 2, "moves": ["Si goes 2.63 Å along about ⟨1-10⟩, from Si's site to off the sites"], "saddle, eV": {"r²SCAN": 3.05, "PBEsol": 3.09, "RPBE": 2.71}, "r²SCAN Vineyard prefactor from form 1, THz": 9.2}, {"hop": 2, "from form": 1, "to form": 4, "moves": ["Pt goes 1.96 Å, from Pt's site to off the sites", "Pt goes 1.86 Å, from Pt's site to off the sites"], "saddle, eV": {"r²SCAN": 3.51, "PBEsol": 3.35, "RPBE": 3.08}, "note": "To within 0.15 Å, its saddle is also that of hop 3, and they share its rate in the diffusion."}, {"hop": 3, "from form": 3, "to form": 4, "moves": ["Pt goes 1.93 Å, from Pt's site to off the sites"], "saddle, eV": {"r²SCAN": 3.51, "PBEsol": 3.35, "RPBE": 3.08}, "note": "To within 0.15 Å, its saddle is also that of hop 2, and they share its rate in the diffusion."}, {"hop": 4, "from form": 5, "to form": 1, "moves": ["Si goes 2.11 Å, from off the sites to Si's site", "Pt goes 1.7 Å along about ⟨20-1⟩, from off the sites to Pt's site"], "saddle, eV": {"r²SCAN": 3.81, "PBEsol": 3.76, "RPBE": 3.39}, "r²SCAN Vineyard prefactor from form 1, THz": 58.0}, {"hop": 5, "from form": 3, "to form": 5, "moves": ["Si goes 2.32 Å, from Si's site to off the sites"], "saddle, eV": {"r²SCAN": 3.95, "PBEsol": 3.91, "RPBE": 3.51}, "r²SCAN Vineyard prefactor from form 1, THz": 9.8}], "directions": {"in the basal plane": {"the hops in one period of r²SCAN's route, each in some orientation and sense": [1, 1], "limiting hop": {"r²SCAN": 1, "PBEsol": 1, "RPBE": 1}, "migration barrier, eV": {"r²SCAN": 3.05, "PBEsol": 3.09, "RPBE": 2.71, "spread": "0.38 eV, or 13% of their mean size"}, "activation energy, with its formation, eV": {"r²SCAN": 4.21, "PBEsol": 4.38, "RPBE": 3.75, "spread": "0.62 eV, or 15% of their mean size"}, "r²SCAN migration volume": 8.4, "rates": {"r²SCAN unstable mode, i THz": 4.9, "r²SCAN Vineyard prefactor from form 1, in the fixed cell, THz": 9.2, "prefactor with thermal expansion, as used, THz": 350.0, "log10 of the passages over one such saddle each way, per second, over the number of defects in the lowest form": {"100 °C": {"r²SCAN": -26.6, "PBEsol": -27.1, "RPBE": -22.0, "spread": 5.1}, "300 °C": {"r²SCAN": -12.3, "PBEsol": -12.6, "RPBE": -9.3, "spread": 3.3}, "400 °C": {"r²SCAN": -8.3, "PBEsol": -8.6, "RPBE": -5.7, "spread": 2.9}}}, "log10 of the defect's own diffusion coefficient at 300 °C, in cm²/s": {"r²SCAN": -27.1, "PBEsol": -27.4, "RPBE": -24.1}, "limiting saddle, in r²SCAN": {"moving atoms": [{"element": "Si", "off the straight line": 0.29, "neighbours": {"Pt": "2 at 2.20, 2 at 2.38"}, "Bader charge": 1.84, "Bader volume": 8.6}], "structure": {"elements, in order": "Si31Pt64", "positions": [[0.0105, -0.1431, -5.9307], [0.4635, 2.9422, -8.9387], [3.9681, 3.9156, -11.9218], [5.9176, 5.9704, -14.8981], [-3.9102, 3.9205, -5.9991], [-1.9674, 5.9131, -8.9389], [-2.0077, 1.9571, -2.9796], [-0.0272, 4.0166, -5.8845], [1.9884, 5.9352, -8.9389], [3.9793, 7.9116, -11.9713], [0.0107, -0.1427, -0.0284], [1.9961, 1.9653, -2.9796], [3.9682, 3.9156, -5.9559], [5.8744, 5.9041, -8.9388], [-5.9057, 5.9749, -2.9796], [-3.9775, 7.9174, -5.9154], [-1.9664, 9.8488, -8.9389], [-3.9103, 3.9206, 0.0398], [-2.0038, 5.941, -2.9797], [0.0021, 7.9222, -5.9423], [1.988, 9.8578, -8.9389], [-0.0271, 4.0168, -0.0749], [1.9867, 5.9314, -2.9797], [3.9792, 7.9117, -5.9064], [-5.8758, 5.8999, 2.9797], [-3.9776, 7.9173, -0.0438], [-2.0514, 9.8751, -2.9797], [0.0113, 11.813, -5.9606], [0.0022, 7.9221, -0.017], [2.0527, 9.8688, -2.9796], [0.0113, 11.8128, 0.0013], [-1.9243, 3.947, -7.4707], [-0.0621, 1.9287, -7.055], [-0.0075, 1.9553, -4.3599], [-5.912, 7.8721, 1.4996], [1.9345, 3.9813, -7.3865], [-4.0116, 9.8814, -1.5135], [3.937, 5.9155, -10.4634], [-1.9758, 11.8278, -4.4668], [5.9322, 7.8978, -13.4139], [0.0083, 13.7656, -7.4697], [-3.951, 5.9231, -4.4761], [-1.9832, 3.9533, -4.4532], [-1.9841, 7.9021, -7.4304], [0.0018, 5.974, -7.4368], [-1.9831, 3.9533, -1.5062], [-0.0075, 1.9553, -1.5992], [-0.0075, 5.9513, -4.4425], [1.971, 3.9504, -4.4497], [1.9946, 7.9036, -7.4245], [3.937, 5.9156, -7.4142], [3.9584, 9.8547, -10.4461], [5.9171, 7.8663, -10.426], [-0.0623, 1.9292, -10.8225], [-5.9399, 7.9157, -4.4649], [1.9711, 3.9504, -1.5096], [-3.9522, 9.8541, -7.4485], [3.9498, 5.9114, -4.4589], [-1.9723, 11.8247, 1.4999], [5.9171, 7.8664, -7.4516], [0.0049, 13.7642, -1.5185], [-5.9399, 7.9157, -1.4944], [-3.951, 5.9232, -1.4832], [-4.0117, 9.8814, -4.4457], [-1.9888, 7.9132, -4.4587], [-1.9724, 11.8248, -7.4592], [0.0106, 9.8621, -7.4478], [-3.926, 5.919, 1.4769], [-1.9246, 3.9471, 1.5113], [-1.9888, 7.9133, -1.5006], [-0.0074, 5.9514, -1.517], [0.0041, 9.8685, -4.4394], [1.9876, 7.9026, -4.4549], [1.9985, 11.8282, -7.4464], [3.9583, 9.8549, -7.4316], [0.0018, 5.9739, -10.4411], [1.9345, 3.9812, -10.4911], [1.9876, 7.9026, -1.5044], [3.9498, 5.9116, -13.4189], [4.0227, 9.8695, -4.4283], [5.9322, 7.8977, -4.4639], [-5.912, 7.8721, 4.4596], [-3.9259, 5.919, -7.4361], [-3.9523, 9.854, 1.4892], [-1.9842, 7.9021, 1.4711], [-1.9759, 11.8279, -1.4924], [0.0042, 9.8685, -1.5199], [0.0049, 13.7641, -4.4404], [1.9923, 11.8244, -4.4655], [0.0106, 9.862, -10.4299], [1.9946, 7.9035, -10.4532], [1.9924, 11.8245, -1.4937], [4.0228, 9.8696, -13.4495], [0.0083, 13.7656, -10.4081], [1.9985, 11.828, -10.4314]]}}}, "along c": {"the hops in one period of r²SCAN's route, each in some orientation and sense": [5, 4, 2, 3], "limiting hop": {"r²SCAN": 5, "PBEsol": 5, "RPBE": 5}, "migration barrier, eV": {"r²SCAN": 3.95, "PBEsol": 3.91, "RPBE": 3.51, "spread": "0.44 eV, or 12% of their mean size"}, "activation energy, with its formation, eV": {"r²SCAN": 5.11, "PBEsol": 5.21, "RPBE": 4.55, "spread": "0.65 eV, or 13% of their mean size"}, "r²SCAN migration volume": 11.4, "rates": {"r²SCAN unstable mode, i THz": 4.0, "r²SCAN Vineyard prefactor from form 1, in the fixed cell, THz": 9.8, "prefactor with thermal expansion, as used, THz": 1400.0, "log10 of the passages over one such saddle each way, per second, over the number of defects in the lowest form": {"100 °C": {"r²SCAN": -38.1, "PBEsol": -37.7, "RPBE": -32.3, "spread": 5.8}, "300 °C": {"r²SCAN": -19.6, "PBEsol": -19.3, "RPBE": -15.7, "spread": 3.9}, "400 °C": {"r²SCAN": -14.4, "PBEsol": -14.2, "RPBE": -11.1, "spread": 3.3}}}, "log10 of the defect's own diffusion coefficient at 300 °C, in cm²/s": {"r²SCAN": -33.4, "PBEsol": -33.1, "RPBE": -29.6}, "limiting saddle, in r²SCAN": {"moving atoms": [{"element": "Si", "off the straight line": 0.11, "neighbours": {"Pt": "1 at 2.22, 1 at 2.24, 1 at 2.29, 1 at 2.50"}, "Bader charge": 1.85, "Bader volume": 9.4}], "structure": {"elements, in order": "Si31Pt64", "positions": [[0.0002, 0.0594, -5.934], [1.9931, 1.9155, -8.9413], [3.9567, 3.9363, -11.9029], [5.9335, 5.9305, -14.8956], [-3.8704, 3.9411, -5.9776], [-1.98, 1.8722, -9.0238], [-1.9503, 1.9762, -2.9929], [-0.0802, 4.5198, -7.3873], [1.922, 5.9132, -8.9089], [3.9283, 7.8886, -11.8892], [0.0248, -0.0039, -0.032], [1.9243, 2.0365, -3.0248], [3.9325, 3.9454, -5.92], [5.9276, 5.9126, -8.9411], [-5.9011, 5.9271, -2.9793], [-3.9279, 7.9222, -6.011], [-1.9729, 9.9087, -8.9938], [-3.9597, 3.9612, 0.0365], [-2.0106, 5.9108, -2.8955], [-0.0175, 7.8161, -6.0233], [1.9873, 9.8763, -8.9247], [0.0009, 3.9593, 0.0619], [2.0567, 5.8965, -2.9268], [3.9101, 7.889, -5.9868], [-5.8806, 5.9178, 2.964], [-3.9191, 7.8594, 0.0689], [-1.9568, 9.8519, -2.9526], [0.0028, 11.8226, -5.9553], [-0.0213, 7.8543, 0.0996], [1.9323, 9.8066, -2.986], [0.0351, 11.8365, -0.0107], [-1.419, 5.8786, -6.2584], [-0.013, 2.0226, -7.4731], [-0.0114, 2.0216, -4.501], [-5.9128, 7.9038, 1.4986], [2.0787, 3.9179, -7.5114], [-3.9071, 9.832, -1.4542], [3.9343, 5.9069, -10.3948], [-1.9611, 11.8243, -4.457], [5.9302, 7.8941, -13.393], [0.0155, 13.8188, -7.4319], [-3.9305, 5.9287, -4.4871], [-1.9651, 3.9555, -4.3656], [-2.0726, 8.0201, -7.5877], [-2.2328, 3.874, -7.8122], [-1.974, 3.9481, -1.4459], [-0.0064, 1.9986, -1.4848], [0.0446, 5.9138, -4.124], [1.9477, 3.9648, -4.483], [1.9392, 7.858, -7.4618], [3.9529, 5.9206, -7.4516], [3.9498, 9.8678, -10.4315], [5.9107, 7.8883, -10.4276], [0.0187, 1.9426, -10.4478], [-5.8937, 7.8775, -4.4933], [1.9523, 3.9704, -1.4455], [-3.9944, 9.9406, -7.5036], [3.9511, 5.9258, -4.4793], [-1.9564, 11.8536, 1.4717], [5.919, 7.8946, -7.4679], [0.0208, 13.8037, -1.5115], [-5.9156, 7.8997, -1.4497], [-3.9628, 5.922, -1.4448], [-3.9283, 9.8489, -4.4703], [-1.9744, 7.8886, -4.4052], [-1.9546, 11.8432, -7.4519], [0.0062, 9.8534, -7.4553], [-3.9032, 5.9031, 1.5311], [-1.9786, 3.9321, 1.4077], [-1.9664, 7.8729, -1.4317], [-0.0066, 5.9144, -1.356], [-0.0116, 9.8266, -4.494], [1.947, 7.8607, -4.4923], [1.9754, 11.8373, -7.4376], [3.9571, 9.8779, -7.4493], [-0.0125, 5.876, -10.3224], [1.9892, 3.916, -10.4212], [1.9402, 7.8461, -1.4379], [3.9714, 5.919, -13.3668], [3.9169, 9.8297, -4.4944], [5.9215, 7.8604, -4.525], [-5.9248, 7.9309, 4.4272], [-3.9517, 5.9643, -7.5069], [-3.9496, 9.8699, 1.4849], [-1.9614, 7.8543, 1.5199], [-1.9619, 11.8318, -1.4777], [0.002, 9.836, -1.4526], [0.0106, 13.8113, -4.4709], [1.9579, 11.8098, -4.4516], [0.0197, 9.8776, -10.4127], [1.9705, 7.8892, -10.3836], [1.9915, 11.8136, -1.4997], [3.8756, 9.7749, -13.4424], [0.0216, 13.8067, -10.4398], [2.0027, 11.8449, -10.4442]]}}}}, "for reference, copper's vacancy, calculated alike": {"migration barrier, eV": {"r²SCAN": 0.81, "PBEsol": 0.82, "RPBE": 0.69}, "activation energy, with its formation, eV": {"r²SCAN": 1.96, "PBEsol": 2.07, "RPBE": 1.68}}, "doubts": ["Some of these results are doubtful; see the notes after them."], "notes_on_the_results": {"doubts": ["The potential's search left paths untried or unsettled that might be lower along c."]}, "run_times": ["r²SCAN relaxation of the crystal, and its stresses in each functional, in our DFT code (3 atoms): 110 s on 16 vCPUs (AMD EPYC).", "r²SCAN relaxation in our DFT code (96 atoms): 26 s on 16 vCPUs (AMD EPYC).", "r²SCAN single point, with a search for lower electronic states, in our DFT code (96 atoms): 532 s on 16 vCPUs (AMD EPYC).", "PBEsol single point, with a search for lower electronic states, in our DFT code (96 atoms): 194 s on 16 vCPUs (AMD EPYC).", "RPBE single point, with a search for lower electronic states, in our DFT code (96 atoms): 178 s on 16 vCPUs (AMD EPYC).", "r²SCAN vibrations in our DFT code, 5 runs (95 to 96 atoms): 18 to 1,932 s each on one H200.", "search for forms and paths on a learned potential (95 atoms): 10,097 s on 16 vCPUs (AMD EPYC).", "r²SCAN single points on proposed structures in our DFT code, 5 runs (95 atoms): 14 to 29 s each on one H200.", "r²SCAN relaxation in our DFT code, 5 runs (95 atoms): 10 to 17 s each on one H200.", "r²SCAN climbing-image elastic band in our DFT code, 6 runs (95 atoms): 35 to 61 s each on one H200.", "r²SCAN single point, with a search for lower electronic states, in our DFT code, 10 runs (95 atoms): 20 to 29 s each on one H200.", "PBEsol single point, with a search for lower electronic states, in our DFT code, 10 runs (95 atoms): 12 to 19 s each on one H200.", "RPBE single point, with a search for lower electronic states, in our DFT code, 10 runs (95 atoms): 12 to 21 s each on one H200."]}